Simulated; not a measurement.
{"material": "amorphous As₄₅Ge₁₄S₂₃.₄Te₁₇.₆", "family": "chalcogenide glasses", "design": {"Ge": 14, "As": 45, "Sb": 0, "Si": 0, "Ga": 0, "chalcogens": {"S": 57, "Te": 43}}, "nominal_atomic_percent": {"As": 45, "Ge": 14, "S": 23.37, "Te": 17.63}, "method": "One small cell of this glass, which a learned potential quenched from the melt. r²SCAN-D3 in the DFT code relaxed the atoms without spin, in a cell whose volume the potential had set, and HSE06 was run on the result. A gap lies between a cell's highest filled and lowest empty levels at Γ. The gap without tail states leaves about four orbitals per hundred atoms out of each band. The formation energy is from the elements' crystals, with no correction. The quench is many orders of magnitude faster than any real melt's, and the glass has no hydrogen or pores, so a deposited film may be denser or lighter. This composition may crystallise or unmix when it is really melted. In tests r²SCAN-D3 lowered the potential's resting cells by 20 to 75 meV/atom, so the potential's structures are approximate.", "check_against_measurements": "None of these values has been checked against measurements.", "atoms_in_the_cell": {"As": 36, "Ge": 11, "S": 19, "Te": 14}, "shows_crystalline_order": false, "formation_energy_ev_per_atom": 0.006, "r2scan_gap_ev": 0.408, "r2scan_gap_without_tail_states_ev": 1.411, "hse06_gap_ev": 0.734, "hse06_gap_without_tail_states_ev": 1.847, "relaxation": {"converged": true, "steps": 15, "energy_change_ev": -1.579, "largest_force_left_ev_per_angstrom": 0.065}, "structure_from_the_learned_potential": {"cubic_cell_side_angstrom": 13.231, "positions_angstrom": {"As": [[5.731, 12.302, 3.404], [3.758, 9.888, 0.91], [2.145, 11.483, 1.876], [9.69, 4.648, 9.687], [3.012, 1.546, 1.835], [11.685, 8.247, 9.087], [5.351, 8.172, 6.694], [1.632, 1.229, 7.27], [11.713, 3.574, 0.002], [3.341, 4.171, 7.134], [5.873, 12.364, 7.944], [5.305, 3.47, 12.498], [11.877, 13.03, 8.021], [3.296, 12.978, 3.527], [2.092, 7.436, 8.29], [4.324, 10.261, 5.817], [12.537, 6.08, 10.05], [10.983, 6.305, 6.38], [0.515, 9.402, 8.405], [11.128, 1.543, 9.667], [1.642, 6.78, 10.621], [11.75, 0.184, 11.71], [9.441, 11.4, 6.11], [12.797, 0.838, 2.391], [0.137, 1.911, 12.471], [6.032, 10.567, 1.646], [11.336, 9.745, 5.675], [10.364, 4.027, 7.273], [2.96, 5.131, 3.826], [0.18, 4.881, 1.218], [10.25, 9.005, 3.505], [10.7, 1.981, 1.622], [7.115, 10.39, 8.958], [9.088, 6.262, 4.72], [10.559, 0.401, 5.983], [4.176, 8.733, 8.845]], "Ge": [[3.794, 8.299, 2.747], [8.595, 1.418, 9.552], [7.947, 7.159, 11.484], [1.542, 3.436, 2.679], [2.405, 4.434, 10.508], [11.338, 8.706, 11.475], [11.585, 12.632, 3.959], [12.047, 6.031, 2.936], [5.218, 2.57, 1.556], [5.987, 5.773, 0.2], [0.642, 2.69, 10.097]], "S": [[7.77, 3.49, 9.93], [8.703, 6.68, 9.399], [3.394, 10.661, 7.883], [3.107, 3.931, 12.61], [7.515, 0.186, 11.101], [11.575, 6.538, 12.06], [4.238, 4.197, 9.209], [2.049, 0.959, 9.472], [12.006, 8.219, 2.294], [12.952, 11.097, 4.846], [7.344, 9.186, 7.074], [10.052, 0.627, 13.134], [2.858, 6.439, 1.964], [5.72, 7.181, 11.547], [10.018, 5.091, 3.024], [3.641, 2.006, 6.54], [0.093, 2.343, 4.002], [12.809, 5.928, 5.07], [8.304, 5.647, 13.07]], "Te": [[7.012, 0.748, 1.84], [8.977, 9.459, 12.205], [6.369, 8.372, 3.108], [2.65, 13.07, 13.035], [9.821, 11.305, 8.714], [9.833, 11.389, 2.445], [8.04, 4.255, 6.128], [1.4, 10.72, 10.56], [7.55, 0.997, 7.164], [5.247, 0.229, 10.27], [0.646, 3.769, 7.467], [0.02, 9.875, 12.765], [5.449, 4.268, 3.497], [2.337, 8.951, 4.766]]}}, "structure_relaxed_by_dft": {"cubic_cell_side_angstrom": 13.231, "positions_angstrom": {"As": [[5.691, 12.537, 3.556], [3.905, 9.929, 1.046], [2.265, 11.583, 1.701], [9.741, 4.619, 9.706], [3.16, 1.632, 1.683], [11.732, 8.081, 9.301], [5.17, 8.227, 6.955], [1.071, 1.097, 7.336], [11.564, 3.536, 0.016], [3.369, 3.995, 7.045], [5.957, 12.26, 7.687], [5.508, 3.761, 12.499], [12.147, 13.148, 7.865], [3.263, 13.112, 3.433], [2.025, 7.528, 8.641], [4.138, 10.161, 5.8], [12.746, 6.087, 10.471], [10.862, 6.337, 6.295], [0.425, 9.411, 8.618], [11.102, 1.541, 9.465], [1.779, 6.946, 11.029], [11.772, 0.245, 11.527], [9.728, 11.262, 6.066], [12.938, 0.773, 2.272], [0.056, 2.063, 12.311], [6.108, 10.647, 1.979], [11.682, 9.708, 5.578], [10.167, 4.115, 7.24], [2.929, 5.078, 3.679], [0.085, 4.931, 1.052], [10.259, 9.008, 3.627], [10.753, 1.831, 1.586], [7.233, 10.442, 8.934], [8.963, 6.177, 4.628], [10.702, 0.302, 5.861], [3.93, 9.112, 9.016]], "Ge": [[3.677, 8.305, 2.858], [8.635, 1.262, 9.318], [7.94, 7.136, 11.537], [1.508, 3.436, 2.452], [2.617, 4.669, 10.616], [11.305, 8.688, 11.65], [11.837, 12.541, 3.889], [11.856, 5.867, 2.877], [5.401, 2.684, 1.446], [5.975, 6.069, 0.398], [0.857, 3.012, 10.137]], "S": [[7.865, 3.347, 9.741], [8.628, 6.573, 9.45], [3.094, 10.807, 7.743], [3.227, 3.816, 12.606], [7.534, 13.178, 10.806], [11.421, 6.514, 12.247], [4.268, 4.544, 9.15], [1.828, 1.043, 9.488], [11.742, 8.026, 2.211], [0.02, 10.99, 4.593], [7.276, 8.948, 7.234], [10.072, 0.649, 13.011], [2.873, 6.453, 1.887], [5.746, 7.368, 11.606], [9.91, 4.804, 3.072], [3.957, 2.041, 6.671], [0.21, 2.291, 3.887], [12.663, 5.875, 4.994], [8.313, 5.734, 13.178]], "Te": [[6.93, 0.638, 1.656], [8.934, 9.523, 12.157], [6.218, 8.447, 3.462], [2.888, 13.202, 12.936], [9.805, 10.933, 8.682], [10.077, 11.286, 2.387], [7.758, 4.566, 6.332], [1.062, 11.005, 10.641], [7.618, 0.821, 6.928], [5.315, 0.24, 9.921], [0.398, 3.627, 7.563], [0.046, 9.836, 12.916], [5.382, 4.084, 3.634], [2.275, 8.458, 4.995]]}}, "run_times": ["a learned potential's quench at 0.5 K/ps in LAMMPS, 4 melts to a run, 4 runs (399 to 401 atoms): 7,708 to 8,083 s each on 4 vCPUs (AMD EPYC).", "a learned potential's quench of 6 small cells in LAMMPS (80 atoms): 286 s on 4 vCPUs (AMD EPYC).", "r²SCAN-D3 relaxation, 6 runs (79 to 81 atoms): 65 to 257 s each on 16 vCPUs (AMD EPYC, Intel Xeon).", "r²SCAN-D3 single point, 6 runs (79 to 81 atoms): 8 to 16 s each on 16 vCPUs (AMD EPYC, Intel Xeon).", "HSE06 single point, 6 runs (79 to 81 atoms): 23 to 39 s each on 16 vCPUs (AMD EPYC)."]}